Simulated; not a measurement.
{"material": "I4₁/amd TiO₂(112) on Pmc2₁ AlGaN₂(100) [wurtzite (11-20)]", "family": "junctions of semiconductors and insulators", "design": {"substrate": "AlGaN2", "film": "TiO2 I4_1/amd", "fit": 1}, "method": "One abrupt interface between two stoichiometric slabs in vacuum, at 0 K, with the film strained to the substrate. Indices are on the axes of each space group's standard setting. Each crystal was relaxed beforehand in r²SCAN+rVV10 in VASP. The learned potential PET-MAD ranked its faces and endings, and with D3 chose the arrangement, and but for magnetic metals and some other magnets set the film's thinning and inner displacements and each slab's far face, which DFT holds as they are. r²SCAN+rVV10 in our DFT code (PAW, 480 eV, dipole correction) relaxed up to 6 Å on each side of the interface, and the same atoms of each slab alone, for up to three pairs of endings. The values are those of the pair with the highest work of separation less the cost of its two cuts, which is the potential's less what the bare slabs gain in DFT. Band edges are those of the unstrained bulk crystals in HSE06, plus any spin–orbit shift from r²SCAN in VASP, lined up by the atoms' potentials in each slab's middle, and followed to the interface along any field there.", "check_against_measurements": {"summary": "The valence offsets were compared with published measurements on 103 pairs, whatever face was measured, and the conduction offsets on 40, many of them derived from measured gaps. They were 0.91 and 0.93 eV off (root mean square). Half of the valence offsets were within 0.38 eV, but 19 missed by over 1 eV, and the worst by 3.9 eV. Sorted afterwards, those with a face that is said to be made neutral by a partly filled plane, or with a warning of a field, did no better than predicting no change, and those with a gap of over 6 eV were about 1.2 eV off. The work and the dipole are unchecked. About a fifth of the library was added after this comparison: most of its magnets, ordered alloys and semimetals, every crystal of over 24 atoms, and those with Pr, Nd or a noble gas.", "properties": {"valence offset": {"bar": "missed, with a mean error in a change of 0.92 eV, against a bar of 0.35 and 1.76 for predicting no change", "least_change_taken_as_resolved": "0.95 eV"}, "conduction offset": {"bar": "missed, with a mean error in a change of 0.70 eV, against a bar of 0.35 and 1.42 for predicting no change", "least_change_taken_as_resolved": "0.95 eV"}}}, "known_limit": "Our DFT code often warns that a k-mesh, which is shifted off Γ, lacks the crystal's symmetry. For 107 bulk crystals with that warning, the HSE06 gaps were within 0.1 eV of VASP's. Its effect on the slabs is untested.", "warnings": ["Under this face, AlGaN₂'s ordered cell has planes with unlike shares of Ga and Al, where a random alloy's are alike. So its bare levels and the values belong to this ordering and ending, and needn't be the alloy's.", "AlGaN₂ is a small ordered cell, which stands for a crystal whose mixed atoms are usually disordered. Its gap and band edges may differ from a random one's by a few tenths of an eV.", "Nothing tests how far the two crystals would react in time, or whether this interface could be grown. Other faces, endings or oxygen contents can give very different values."], "substrate": {"formula": "AlGaN2", "space_group": "Pmc2_1", "lattice_lengths_A": [3.141, 5.435, 5.088], "face": "(100)", "cells_in_the_ending": 1, "outer_planes_before_relaxing": "Al₂N₂, Ga₂N₂ at 1.6 Å", "on_the_relaxed_bare_face": "each element's outermost atom lies at a depth of 0.0 Å for N, 0.2 Å for Al and 1.5 Å for Ga", "hse06_gap_eV": 4.39, "r2scan_rvv10_gap_without_spin_orbit_coupling_eV": 3.55, "spin_orbit_coupling_included": true, "bare_ionisation_energy_eV": 6.69, "bare_electron_affinity_eV": 2.3}, "film": {"formula": "TiO2", "space_group": "I4_1/amd", "lattice_lengths_A": [3.785, 3.785, 9.516], "face": "(112)", "cells_in_the_ending": 1, "outer_planes_before_relaxing": "O₂, Ti₂ at 1.0 Å, O₂ at 1.9 Å, O₂ at 2.3 Å", "on_the_relaxed_bare_face": "each element's outermost atom lies at a depth of 0.0 Å for O and 1.0 Å for Ti", "note": "The lattice lengths are the unstrained crystal's, and the bare levels the strained film's.", "hse06_gap_eV": 3.59, "r2scan_rvv10_gap_without_spin_orbit_coupling_eV": 2.48, "spin_orbit_coupling_included": false, "bare_ionisation_energy_eV": 8.76, "bare_electron_affinity_eV": 5.16}, "fit": "1 cell of TiO₂(112) on 1 of AlGaN₂(100), with [1-10] along [001], in 27.7 Å² and 96 atoms; the film is strained by −0.4% and −5.0% in the plane and +3.6% along its normal", "values": {"valence_offset_eV": -0.97, "conduction_offset_eV": -1.76, "work_of_separation_J_per_m2": 2.88, "shortest_distance_across_A": 1.75, "interface_dipole_eV": 1.1, "alignment": "staggered (type II), with the lower conduction edge in TiO₂ and the higher valence edge in AlGaN₂"}, "standard_errors": {}, "definitions": {"valence_offset_eV": "The film's valence edge less the substrate's.", "conduction_offset_eV": "The film's conduction edge less the substrate's.", "work_of_separation_J_per_m2": "The energy to part the interface into two relaxed slabs, with the film still strained.", "shortest_distance_across_A": "The shortest distance between an atom of the substrate and one of the film.", "interface_dipole_eV": "How far joining raises the film's levels against the substrate's, from where a common vacuum level puts them."}, "search": ["the learned potential PET-MAD, with D3's dispersion, relaxed 32 placings of 2 pairs of endings, and has a work of separation of 2.93 J/m² for this one", "AlGaN₂ ends, before relaxing and in one cell of its face, in Al₂N₂, Ga₂N₂ at 1.6 Å", "TiO₂ ends, before relaxing and in one cell of its face, in O₂, Ti₂ at 1.0 Å, O₂ at 1.9 Å, O₂ at 2.3 Å", "AlGaN₂'s indices are on its ordered cell's axes, and its (100) is the (11-20) face of its parent wurtzite"], "other_endings": ["in the same DFT with AlGaN₂ ending in Ga₂N₂, Al₂N₂ at 1.6 Å, which ranks 0.76 J/m² behind: valence offset −0.73 eV, conduction offset −1.53 eV, dipole +1.05 eV and work of separation 2.12 J/m², with a bare ionisation energy of 6.97 eV for AlGaN₂ and O–Ga nearest across (its joined cell's furthest atom, of O, moved 0.89 Å)"], "bonding": "shortest distance across 1.75 Å (O–Al, the film's atom first); contacts within 1.17 times their covalent radii and 0.7 Å of both atoms' shortest: O–Al 7.2 per nm² at 1.75–1.77 Å, Ti–N 7.2 per nm² at 2.13–2.18 Å", "structure": {"cell_A": [[5.088, 0.0, 0.0], [0.0, 5.435, 0.0], [0.0, 0.0, 50.4]], "symbols": "Ga Ga N N Al Al N N Ga Ga N N Al Al N N Ga Ga N N Al Al N N Ga Ga N N Al Al N N Ga Ga N N Al Al N N Ga Ga N N Al Al N N O O Ti Ti O O O O Ti Ti O O O O Ti Ti O O O O Ti Ti O O O O Ti Ti O O O O Ti Ti O O O O Ti Ti O O O O Ti Ti O O", "substrate_atoms": 48, "positions_from_the_learned_potential_A": [[4.97, 4.7, 6.87], [2.42, 0.74, 6.87], [3.16, 4.48, 6.69], [0.62, 0.95, 6.69], [2.54, 3.6, 8.2], [0.0, 1.84, 8.2], [0.66, 3.59, 8.22], [3.2, 1.85, 8.22], [5.08, 4.53, 9.82], [2.54, 0.91, 9.82], [3.12, 4.48, 9.8], [0.58, 0.95, 9.8], [2.54, 3.62, 11.37], [5.09, 1.82, 11.37], [0.65, 3.58, 11.37], [3.19, 1.85, 11.37], [5.09, 4.52, 12.94], [2.54, 0.92, 12.94], [3.12, 4.49, 12.94], [0.58, 0.94, 12.94], [2.54, 3.62, 14.51], [5.09, 1.82, 14.51], [0.66, 3.58, 14.51], [3.2, 1.85, 14.51], [5.09, 4.52, 16.08], [2.54, 0.92, 16.08], [3.12, 4.49, 16.08], [0.58, 0.94, 16.08], [2.54, 3.62, 17.65], [5.09, 1.82, 17.65], [0.66, 3.58, 17.65], [3.2, 1.85, 17.65], [0.0, 4.52, 19.23], [2.55, 0.91, 19.23], [3.13, 4.49, 19.21], [0.59, 0.94, 19.21], [2.55, 3.62, 20.78], [0.01, 1.83, 20.76], [0.65, 3.59, 20.81], [3.2, 1.85, 20.8], [5.09, 4.55, 22.4], [2.57, 0.9, 22.4], [3.13, 4.49, 22.33], [0.62, 0.95, 22.31], [2.54, 3.6, 23.89], [0.02, 1.92, 23.74], [0.68, 3.65, 23.99], [3.22, 1.84, 23.98], [1.12, 4.19, 43.71], [2.34, 1.47, 43.71], [1.26, 2.67, 42.73], [2.21, 5.39, 42.73], [2.41, 3.52, 41.7], [1.06, 0.8, 41.7], [3.65, 0.16, 41.39], [4.9, 2.88, 41.39], [3.67, 3.94, 40.35], [4.88, 1.22, 40.35], [4.88, 4.95, 39.34], [3.66, 2.23, 39.34], [1.12, 1.54, 38.96], [2.35, 4.26, 38.96], [1.06, 5.28, 37.95], [2.41, 2.56, 37.95], [2.32, 0.87, 36.93], [1.14, 3.58, 36.93], [3.69, 2.85, 36.55], [4.86, 0.13, 36.55], [3.6, 1.15, 35.53], [4.95, 3.87, 35.53], [4.86, 2.17, 34.51], [3.69, 4.89, 34.52], [1.14, 4.15, 34.14], [2.32, 1.44, 34.14], [1.06, 2.46, 33.11], [2.41, 5.18, 33.12], [2.32, 3.48, 32.1], [1.14, 0.76, 32.1], [3.69, 0.03, 31.72], [4.86, 2.74, 31.72], [3.6, 3.77, 30.7], [4.95, 1.05, 30.7], [4.9, 4.78, 29.73], [3.68, 2.06, 29.68], [1.12, 1.37, 29.28], [2.32, 4.05, 29.31], [1.06, 5.09, 28.28], [2.43, 2.35, 28.28], [2.28, 0.68, 27.25], [1.3, 3.44, 27.17], [3.72, 2.58, 26.91], [4.76, 5.17, 27.03], [3.62, 0.86, 25.86], [4.98, 3.57, 25.95], [0.28, 1.54, 25.43], [3.38, 4.58, 25.11]], "relaxed_positions_A": [[4.97, 4.7, 6.87], [2.42, 0.74, 6.87], [3.16, 4.48, 6.69], [0.62, 0.95, 6.69], [2.54, 3.6, 8.2], [0.0, 1.84, 8.2], [0.66, 3.59, 8.22], [3.2, 1.85, 8.22], [5.08, 4.53, 9.82], [2.54, 0.91, 9.82], [3.12, 4.48, 9.8], [0.58, 0.95, 9.8], [2.54, 3.62, 11.37], [5.09, 1.82, 11.37], [0.65, 3.58, 11.37], [3.19, 1.85, 11.37], [5.09, 4.52, 12.94], [2.54, 0.92, 12.94], [3.12, 4.49, 12.94], [0.58, 0.94, 12.94], [2.54, 3.62, 14.51], [5.09, 1.82, 14.51], [0.66, 3.58, 14.51], [3.2, 1.85, 14.51], [5.09, 4.52, 16.08], [2.54, 0.92, 16.08], [3.12, 4.49, 16.08], [0.58, 0.94, 16.08], [2.54, 3.62, 17.65], [5.09, 1.82, 17.65], [0.66, 3.58, 17.65], [3.2, 1.85, 17.65], [-0.0, 4.52, 19.23], [2.55, 0.91, 19.23], [3.13, 4.49, 19.22], [0.59, 0.94, 19.21], [2.55, 3.61, 20.79], [0.0, 1.82, 20.76], [0.65, 3.59, 20.82], [3.2, 1.84, 20.81], [5.08, 4.55, 22.41], [2.56, 0.9, 22.41], [3.13, 4.48, 22.34], [0.61, 0.95, 22.31], [2.55, 3.6, 23.91], [0.02, 1.92, 23.75], [0.68, 3.65, 24.0], [3.22, 1.84, 23.98], [1.14, 4.21, 43.73], [2.35, 1.49, 43.73], [1.27, 2.69, 42.75], [2.22, 5.41, 42.75], [2.42, 3.54, 41.72], [1.07, 0.82, 41.72], [3.67, 0.18, 41.41], [4.92, 2.9, 41.41], [3.69, 3.96, 40.37], [4.89, 1.24, 40.37], [4.9, 4.97, 39.36], [3.68, 2.25, 39.36], [1.13, 1.56, 38.98], [2.36, 4.28, 38.98], [1.07, 5.3, 37.97], [2.42, 2.58, 37.97], [2.33, 0.89, 36.95], [1.16, 3.6, 36.96], [3.7, 2.87, 36.57], [4.88, 0.15, 36.57], [3.62, 1.17, 35.55], [4.97, 3.89, 35.55], [4.88, 2.19, 34.54], [3.7, 4.91, 34.54], [1.16, 4.17, 34.16], [2.33, 1.46, 34.16], [1.07, 2.48, 33.14], [2.42, 5.2, 33.14], [2.33, 3.5, 32.12], [1.16, 0.78, 32.12], [3.7, 0.05, 31.74], [4.88, 2.76, 31.74], [3.62, 3.79, 30.72], [4.97, 1.07, 30.72], [4.92, 4.79, 29.75], [3.69, 2.07, 29.71], [1.13, 1.38, 29.28], [2.34, 4.06, 29.31], [1.08, 5.1, 28.3], [2.44, 2.36, 28.31], [2.27, 0.7, 27.25], [1.32, 3.45, 27.17], [3.76, 2.56, 26.93], [4.75, 5.17, 27.06], [3.64, 0.86, 25.88], [4.99, 3.57, 25.98], [0.28, 1.52, 25.43], [3.4, 4.57, 25.13]], "largest_force_eV_per_A": 0.076}, "run_times": ["structure search with the learned potential PET-MAD and D3 (96 atoms): 238 s on 16 vCPUs (AMD EPYC).", "r²SCAN+rVV10 potentials and edges of a bulk crystal in our DFT code, 2 runs (6 to 8 atoms): 5 to 7 s each on 16 vCPUs (AMD EPYC, Intel Xeon).", "HSE06 band edges of a bulk crystal in our DFT code, 2 runs (6 to 8 atoms): 7 to 8 s each on 16 vCPUs (AMD EPYC).", "r²SCAN+rVV10 relaxation of a slab in our DFT code, 5 runs (48 to 96 atoms): 29 to 308 s each on 16 vCPUs (AMD EPYC, Intel Xeon).", "r²SCAN+rVV10 single point of a slab in our DFT code, 5 runs (48 to 96 atoms): 14 to 56 s each on 16 vCPUs (AMD EPYC)."]}